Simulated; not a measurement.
{"series": "Wet etching by HF₂⁻, with 1 further water molecule: MO₂(OH)–OMO₂OH", "what_changes": "the element M", "about": "These values are gathered from the members' own records, and the series may have further members that aren't given here. A pair of members is compared in the methods that have both. The methods disagree on it if two put it in opposite orders, each by more than any stated margin, and it's otherwise too close to tell if one is within that margin. Signs are counted likewise. A percentage is null where the mean size is within the margin. Agreement between methods doesn't show that they're right.", "quantities": [{"quantity": "the free-energy barrier at 25 °C, in kJ/mol, as the largest rise from the separate reactants, their complex or an intermediate", "methods_and_checks": ["Each cluster is a free molecule, whose name gives the bond that breaks after a dash, or as atoms 1 and 2 of its SMILES, and one step's rate isn't a film's etch rate. The functionals' values are def2-TZVPD single points by PySCF 2.15.1, in SMD water unless another continuum is named, on B3LYP-D4's structures, which a learned potential proposed, and with B3LYP-D4's vibrations. Any CCSD(T) is Psi4 1.11's DLPNO, with MP2's correction to the basis limit and ωB97M-V's solvation. The separate reactants are the cluster alone, and the etchant with its waters, each at 1 mol/L but for water, which is pure. Every method's barrier is along the path whose top is the lowest found by ωB97M-V, though it may start from a minimum beside that path, and every method's highest free energy is on that same path, which needn't be the lowest by the other methods. These calculations missed their check against measurements. ωB97M-V's barriers are 13 kJ/mol (17%) off on average for molecules in water, and order 49 of 53 clearly different pairs rightly, but its differences are about as far off as the measured ones are large. Against films' etch rates it's 27 kJ/mol (30%) off for Si, Ge and their compounds, and 44 (54%) too low for metals' oxides. It orders only 24 of 35 clear pairs of films rightly, and wrongly makes nitride faster than silica in dilute HF, and Ge slower than Si in H₂O₂.", "A metal starts with at most four neighbours here, fewer than it has in many solids, and so may react far more easily than its film. Its levels include its uptake of water, which is taken to be fast, so they aren't like for like with a nonmetal's. It can take up only the case's own few waters, which it shares with any second metal, so it may still have too few.", "The continuum alone hydrates a small ion too weakly, so with few waters the separate reactants lie too high, by tens of kJ/mol where there are none, and the levels above them are too low. The barrier can still be much higher, with so little water to carry a proton or hydrate the group that leaves."], "members": [{"member": "MoO₂(OH)–OMoO₂OH", "note": "Binding first.", "ωB97M-V": 32.5, "PBE0-D3(BJ)": 26.5, "r²SCAN-D4": 23.4, "LC-ωPBE-D3(BJ)": 30.4, "ωB97M-V in C-PCM": 31.7}, {"member": "WO₂(OH)–OWO₂OH", "note": "Binding first. Its record lists a doubt.", "ωB97M-V": 38.4, "PBE0-D3(BJ)": 37.8, "r²SCAN-D4": 32.3, "LC-ωPBE-D3(BJ)": 34.0, "ωB97M-V in C-PCM": 44.1}], "agreement": {"margin": 4.0, "all methods": {"on_each_member's_sign": {"agree": 2, "disagree": 0}, "on_each_pair's_order": {"agree": 0, "disagree": 0, "too_close_to_tell": 1}}, "PBE0-D3(BJ) against ωB97M-V": {"on_each_member's_sign": {"agree": 2, "disagree": 0}, "on_each_pair's_order": {"agree": 1, "disagree": 0}, "mean_difference": -3.3, "mean_absolute_difference_as_percent_of_the_mean_size": 9.3, "mean_absolute_difference_in_changes_between_members_as_percent_of_their_mean_size": 91.5}, "r²SCAN-D4 against ωB97M-V": {"on_each_member's_sign": {"agree": 2, "disagree": 0}, "on_each_pair's_order": {"agree": 1, "disagree": 0}, "mean_difference": -7.6, "mean_absolute_difference_as_percent_of_the_mean_size": 21.4, "mean_absolute_difference_in_changes_between_members_as_percent_of_their_mean_size": 50.8}, "LC-ωPBE-D3(BJ) against ωB97M-V": {"on_each_member's_sign": {"agree": 2, "disagree": 0}, "on_each_pair's_order": {"agree": 0, "disagree": 0, "too_close_to_tell": 1}, "mean_difference": -3.25, "mean_absolute_difference_as_percent_of_the_mean_size": 9.2, "mean_absolute_difference_in_changes_between_members_as_percent_of_their_mean_size": 39.0}, "ωB97M-V in C-PCM against ωB97M-V": {"on_each_member's_sign": {"agree": 2, "disagree": 0}, "on_each_pair's_order": {"agree": 1, "disagree": 0}, "mean_difference": 2.45, "mean_absolute_difference_as_percent_of_the_mean_size": 9.2, "mean_absolute_difference_in_changes_between_members_as_percent_of_their_mean_size": 110.2}}}, {"quantity": "the path's highest free energy above the separate reactants at 25 °C, in kJ/mol", "methods_and_checks": ["Each cluster is a free molecule, whose name gives the bond that breaks after a dash, or as atoms 1 and 2 of its SMILES, and one step's rate isn't a film's etch rate. The functionals' values are def2-TZVPD single points by PySCF 2.15.1, in SMD water unless another continuum is named, on B3LYP-D4's structures, which a learned potential proposed, and with B3LYP-D4's vibrations. Any CCSD(T) is Psi4 1.11's DLPNO, with MP2's correction to the basis limit and ωB97M-V's solvation. The separate reactants are the cluster alone, and the etchant with its waters, each at 1 mol/L but for water, which is pure. Every method's barrier is along the path whose top is the lowest found by ωB97M-V, though it may start from a minimum beside that path, and every method's highest free energy is on that same path, which needn't be the lowest by the other methods. These calculations missed their check against measurements. ωB97M-V's barriers are 13 kJ/mol (17%) off on average for molecules in water, and order 49 of 53 clearly different pairs rightly, but its differences are about as far off as the measured ones are large. Against films' etch rates it's 27 kJ/mol (30%) off for Si, Ge and their compounds, and 44 (54%) too low for metals' oxides. It orders only 24 of 35 clear pairs of films rightly, and wrongly makes nitride faster than silica in dilute HF, and Ge slower than Si in H₂O₂.", "A metal starts with at most four neighbours here, fewer than it has in many solids, and so may react far more easily than its film. Its levels include its uptake of water, which is taken to be fast, so they aren't like for like with a nonmetal's. It can take up only the case's own few waters, which it shares with any second metal, so it may still have too few.", "The continuum alone hydrates a small ion too weakly, so with few waters the separate reactants lie too high, by tens of kJ/mol where there are none, and the levels above them are too low. The barrier can still be much higher, with so little water to carry a proton or hydrate the group that leaves."], "members": [{"member": "MoO₂(OH)–OMoO₂OH", "ωB97M-V": 4.2, "PBE0-D3(BJ)": 0.0, "r²SCAN-D4": -14.4, "LC-ωPBE-D3(BJ)": 11.3, "ωB97M-V in C-PCM": -11.0}, {"member": "WO₂(OH)–OWO₂OH", "ωB97M-V": -7.6, "PBE0-D3(BJ)": -5.2, "r²SCAN-D4": -20.9, "LC-ωPBE-D3(BJ)": -0.7, "ωB97M-V in C-PCM": -39.3}], "agreement": {"margin": 4.0, "all methods": {"on_each_member's_sign": {"agree": 0, "disagree": 1, "too_close_to_tell": 1}, "on_each_pair's_order": {"agree": 1, "disagree": 0}}, "PBE0-D3(BJ) against ωB97M-V": {"on_each_member's_sign": {"agree": 1, "disagree": 0, "too_close_to_tell": 1}, "on_each_pair's_order": {"agree": 1, "disagree": 0}, "mean_difference": -0.9, "mean_absolute_difference_as_percent_of_the_mean_size": 55.9, "mean_absolute_difference_in_changes_between_members_as_percent_of_their_mean_size": 55.9}, "r²SCAN-D4 against ωB97M-V": {"on_each_member's_sign": {"agree": 1, "disagree": 1}, "on_each_pair's_order": {"agree": 1, "disagree": 0}, "mean_difference": -15.9, "mean_absolute_difference_as_percent_of_the_mean_size": 270.3, "mean_absolute_difference_in_changes_between_members_as_percent_of_their_mean_size": 44.9}, "LC-ωPBE-D3(BJ) against ωB97M-V": {"on_each_member's_sign": {"agree": 1, "disagree": 0, "too_close_to_tell": 1}, "on_each_pair's_order": {"agree": 1, "disagree": 0}, "mean_difference": 7.0, "mean_absolute_difference_as_percent_of_the_mean_size": 118.6, "mean_absolute_difference_in_changes_between_members_as_percent_of_their_mean_size": 1.7}, "ωB97M-V in C-PCM against ωB97M-V": {"on_each_member's_sign": {"agree": 1, "disagree": 1}, "on_each_pair's_order": {"agree": 1, "disagree": 0}, "mean_difference": -23.4, "mean_absolute_difference_as_percent_of_the_mean_size": 397.5, "mean_absolute_difference_in_changes_between_members_as_percent_of_their_mean_size": 139.8}}}]}